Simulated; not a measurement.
{"formula": "Sc2RuAg2", "space_group": "I4/mmm", "property": "Bader charges", "method": {"name": "r²SCAN, with Bader's analysis of the density", "program": "our DFT code", "known_error": "In our tests on over 100 crystals, our DFT code's and VASP's mean charges of an element differed by 0.01 e in the median, and by about 0.3 e at most, in perchlorates, where our DFT code's match a calculation with all the electrons."}, "notes": ["A Bader charge is not an oxidation state: in a salt it's usually smaller, and in an alloy it also counts how the atoms share the space.", "Our own script averages the atoms' charges, and gives any maximum of the density on a bond between two like atoms of a non-metal or metalloid to those atoms.", "Electrons between the atoms, as in an electride, count as an atom's unless the density has a maximum there."], "structure": {"cell": {"a": 3.32, "c": 16.092}, "sites": [["Sc", "4e", 0, 0, 0.4065], ["Ru", "2a", 0, 0, 0], ["Ag", "4e", 0, 0, 0.2007]], "relaxed_in": "r²SCAN", "starting_structure": "a guess, made by putting other elements into another crystal's structure, and relaxing or resizing it with learned potentials"}, "values": {"mean_charges_e": {"Sc": 1.53, "Ru": -1.79, "Ag": -0.64}, "mean_basin_volumes_Å3": {"Sc": 10.8, "Ru": 24.9, "Ag": 21.1}}, "ground_state": {"method": "r²SCAN", "program": "our DFT code", "energy_above_hull_meV_per_atom": 0, "magnetic_order": "none"}, "run_times": {"this_property": ["Our DFT code, r²SCAN single point with Bader charges (5 atoms, 1,125 k-points): 15 s on 4 vCPUs (AMD EPYC)."]}}